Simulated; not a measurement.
{"material": "amorphous Si₅₅Al₄₅ oxynitride with 28% N", "family": "silicate, aluminate and oxynitride glasses", "design": {"Al": 45, "Mg": 0, "Sr": 0, "La": 0, "Y": 0, "Sc": 0, "Ta": 0, "Ti": 0, "nitrogen": 28}, "nominal_atomic_percent": {"Si": 21.51, "Al": 17.6, "O": 43.84, "N": 17.05}, "method": "One small cell of this glass, which a learned potential quenched from the melt. r²SCAN in the DFT code relaxed the atoms without spin, in a cell whose volume the potential had set, and HSE06 was run on the result. A gap lies between a cell's highest filled and lowest empty levels at Γ, so tail and defect states count. The formation energy is from the elements' crystals and O₂ and N₂ molecules, with no correction. The quench is many orders of magnitude faster than any real melt's, and the glass has no hydrogen or pores, so a deposited film may be denser or lighter. This composition may crystallise, unmix or lose nitrogen when it is really melted.", "check_against_measurements": "None of these values has been checked against measurements.", "atoms_in_the_cell": {"Al": 15, "N": 13, "O": 35, "Si": 16}, "shows_crystalline_order": false, "formation_energy_ev_per_atom": -2.44, "r2scan_gap_ev": 3.54, "hse06_gap_ev": 4.463, "relaxation": {"converged": true, "steps": 6, "energy_change_ev": -0.099, "largest_force_left_ev_per_angstrom": 0.037}, "structure_from_the_learned_potential": {"cubic_cell_side_angstrom": 9.847, "positions_angstrom": {"Al": [[1.019, 3.697, 8.833], [4.822, 3.9, 0.386], [0.98, 7.516, 7.252], [2.311, 5.704, 0.825], [8.247, 5.782, 6.357], [8.646, 0.972, 0.628], [5.113, 5.225, 5.97], [5.601, 8.626, 8.378], [0.593, 8.239, 1.504], [1.363, 8.1, 4.3], [6.678, 6.255, 0.852], [8.409, 6.596, 3.324], [6.304, 3.182, 7.178], [3.008, 3.079, 6.152], [7.664, 1.541, 4.73]], "N": [[6.335, 3.065, 9.109], [6.97, 0.415, 1.056], [4.823, 2.212, 1.194], [3.363, 4.744, 9.505], [1.944, 4.342, 7.225], [6.645, 2.552, 3.461], [9.12, 2.173, 3.642], [7.913, 5.39, 9.758], [0.273, 0.271, 1.58], [4.792, 8.51, 1.801], [7.481, 2.049, 6.48], [9.085, 3.407, 8.38], [0.842, 0.024, 4.491]], "O": [[2.245, 4.226, 4.805], [2.705, 1.418, 6.063], [9.487, 4.847, 5.576], [2.974, 8.304, 3.753], [1.995, 6.738, 8.351], [5.479, 8.145, 4.447], [1.27, 9.136, 6.957], [0.7, 5.196, 0.054], [6.749, 4.921, 6.604], [1.842, 1.871, 2.57], [8.731, 0.837, 8.756], [0.299, 1.709, 6.647], [4.518, 5.505, 4.383], [6.436, 8.218, 6.898], [1.341, 6.739, 5.618], [7.293, 7.463, 2.162], [5.526, 5.14, 1.354], [8.28, 4.882, 2.924], [7.58, 9.634, 4.773], [4.205, 6.093, 7.124], [9.487, 7.62, 0.227], [4.688, 3.489, 6.447], [4.062, 8.116, 9.046], [5.458, 0.507, 8.7], [2.565, 5.19, 2.438], [2.776, 0.121, 0.612], [7.833, 7.001, 5.03], [4.685, 0.654, 3.558], [0.171, 7.423, 3.075], [6.518, 7.816, 9.743], [9.269, 6.589, 7.684], [3.998, 3.12, 3.53], [1.502, 2.312, 9.757], [2.244, 7.53, 1.099], [8.342, 2.848, 1.123]], "Si": [[5.102, 2.108, 2.89], [0.509, 1.125, 3.25], [3.045, 5.537, 8.064], [8.071, 3.252, 2.831], [1.308, 0.602, 6.032], [1.733, 1.244, 1.059], [9.308, 6.209, 9.358], [3.516, 8.534, 0.63], [3.437, 4.608, 3.621], [7.912, 3.726, 9.55], [6.432, 8.697, 1.32], [8.8, 1.918, 7.53], [5.869, 1.451, 0.09], [4.428, 8.892, 3.46], [1.195, 5.048, 5.793], [6.803, 8.37, 5.339]]}}, "structure_relaxed_by_dft": {"cubic_cell_side_angstrom": 9.847, "positions_angstrom": {"Al": [[0.99, 3.683, 8.804], [4.841, 3.902, 0.405], [0.997, 7.517, 7.271], [2.33, 5.709, 0.787], [8.257, 5.738, 6.353], [8.647, 0.967, 0.657], [5.114, 5.201, 5.931], [5.594, 8.654, 8.369], [0.586, 8.254, 1.477], [1.367, 8.103, 4.296], [6.657, 6.258, 0.856], [8.405, 6.593, 3.324], [6.285, 3.146, 7.182], [3.008, 3.065, 6.128], [7.658, 1.542, 4.737]], "N": [[6.331, 3.066, 9.118], [6.976, 0.427, 1.106], [4.834, 2.222, 1.223], [3.406, 4.761, 9.488], [1.937, 4.33, 7.222], [6.639, 2.561, 3.482], [9.129, 2.184, 3.663], [7.907, 5.399, 9.767], [0.281, 0.275, 1.593], [4.794, 8.521, 1.798], [7.458, 2.007, 6.496], [9.059, 3.431, 8.358], [0.839, 0.017, 4.5]], "O": [[2.257, 4.252, 4.801], [2.688, 1.407, 6.06], [9.498, 4.82, 5.551], [2.976, 8.302, 3.752], [2.018, 6.725, 8.355], [5.486, 8.141, 4.446], [1.255, 9.142, 6.99], [0.708, 5.188, 0.034], [6.742, 4.909, 6.601], [1.832, 1.878, 2.564], [8.719, 0.861, 8.785], [0.269, 1.7, 6.653], [4.537, 5.5, 4.342], [6.433, 8.252, 6.893], [1.34, 6.748, 5.626], [7.299, 7.47, 2.16], [5.527, 5.137, 1.386], [8.264, 4.889, 2.937], [7.601, 9.627, 4.751], [4.187, 6.079, 7.063], [9.508, 7.621, 0.182], [4.68, 3.481, 6.447], [4.059, 8.133, 9.032], [5.453, 0.518, 8.737], [2.597, 5.175, 2.399], [2.8, 0.142, 0.626], [7.839, 6.995, 5.041], [4.691, 0.644, 3.586], [0.17, 7.437, 3.056], [6.5, 7.827, 9.748], [9.288, 6.562, 7.673], [3.985, 3.097, 3.576], [1.493, 2.319, 9.753], [2.241, 7.544, 1.078], [8.328, 2.86, 1.134]], "Si": [[5.1, 2.1, 2.919], [0.506, 1.128, 3.255], [3.061, 5.523, 8.042], [8.066, 3.254, 2.845], [1.284, 0.602, 6.046], [1.736, 1.256, 1.059], [9.311, 6.191, 9.35], [3.527, 8.544, 0.619], [3.448, 4.599, 3.596], [7.899, 3.731, 9.553], [6.44, 8.708, 1.322], [8.775, 1.917, 7.541], [5.877, 1.453, 0.123], [4.432, 8.891, 3.458], [1.199, 5.05, 5.789], [6.811, 8.385, 5.336]]}}, "run_times": ["a learned potential's quench at 7 K/ps in LAMMPS, 4 melts to a run, 4 runs (399 atoms): 4,102 to 4,441 s each on 4 vCPUs (AMD EPYC).", "a learned potential's quench of 6 small cells in LAMMPS (82 atoms): 228 s on 4 vCPUs (AMD EPYC).", "r²SCAN relaxation, 6 runs (79 to 82 atoms): 24 to 34 s each on 16 vCPUs (AMD EPYC).", "r²SCAN single point, 6 runs (79 to 82 atoms): 8 to 11 s each on 16 vCPUs (AMD EPYC).", "HSE06 single point, 6 runs (79 to 82 atoms): 17 to 22 s each on 16 vCPUs (AMD EPYC)."]}